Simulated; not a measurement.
{"material": "P2₁2₁2₁ Ag₂SiO₃(010) on F-43m BP(110)", "family": "junctions of semiconductors and insulators", "design": {"substrate": "BP", "film": "Ag2SiO3", "fit": 1}, "method": "One abrupt interface between two stoichiometric slabs in vacuum, at 0 K, with the film strained to the substrate. Indices are on the axes of each space group's standard setting. Each crystal was relaxed beforehand in r²SCAN+rVV10 in VASP. The learned potential PET-MAD ranked its faces and endings, and with D3 chose the arrangement, and but for magnetic metals and some other magnets set the film's thinning and inner displacements and each slab's far face, which DFT holds as they are. r²SCAN+rVV10 in our DFT code (PAW, 480 eV, dipole correction) relaxed up to 6 Å on each side of the interface, and the same atoms of each slab alone, for up to three pairs of endings. The values are those of the pair with the highest work of separation less the cost of its two cuts, which is the potential's less what the bare slabs gain in DFT. Band edges are those of the unstrained bulk crystals in HSE06, plus any spin–orbit shift from r²SCAN in VASP, lined up by the atoms' potentials in each slab's middle, and followed to the interface along any field there.", "check_against_measurements": {"summary": "The valence offsets were compared with published measurements on 103 pairs, whatever face was measured, and the conduction offsets on 40, many of them derived from measured gaps. They were 0.91 and 0.93 eV off (root mean square). Half of the valence offsets were within 0.38 eV, but 19 missed by over 1 eV, and the worst by 3.9 eV. Sorted afterwards, those with a face that is said to be made neutral by a partly filled plane, or with a warning of a field, did no better than predicting no change, and those with a gap of over 6 eV were about 1.2 eV off. The work and the dipole are unchecked. About a fifth of the library was added after this comparison: most of its magnets, ordered alloys and semimetals, every crystal of over 24 atoms, and those with Pr, Nd or a noble gas.", "properties": {"valence offset": {"bar": "missed, with a mean error in a change of 0.92 eV, against a bar of 0.35 and 1.76 for predicting no change", "least_change_taken_as_resolved": "0.95 eV"}, "conduction offset": {"bar": "missed, with a mean error in a change of 0.70 eV, against a bar of 0.35 and 1.42 for predicting no change", "least_change_taken_as_resolved": "0.95 eV"}}}, "known_limit": "Our DFT code often warns that a k-mesh, which is shifted off Γ, lacks the crystal's symmetry. For 107 bulk crystals with that warning, the HSE06 gaps were within 0.1 eV of VASP's. Its effect on the slabs is untested.", "warnings": ["Nothing tests how far the two crystals would react in time, or whether this interface could be grown. Other faces, endings or oxygen contents can give very different values."], "caution": "Some of these results are doubtful; see the notes after them.", "substrate": {"formula": "BP", "space_group": "F-43m", "lattice_lengths_A": [4.527, 4.527, 4.527], "face": "(110)", "cells_in_the_ending": 1, "outer_planes_before_relaxing": "BP, BP at 1.6 Å", "on_the_relaxed_bare_face": "each element's outermost atom lies at a depth of 0.0 Å for P and 0.5 Å for B", "hse06_gap_eV": 1.95, "r2scan_rvv10_gap_without_spin_orbit_coupling_eV": 1.38, "spin_orbit_coupling_included": false, "bare_ionisation_energy_eV": 6.09, "bare_electron_affinity_eV": 4.14}, "film": {"formula": "Ag2SiO3", "space_group": "P2_12_12_1", "lattice_lengths_A": [4.551, 6.998, 9.953], "face": "(010)", "cells_in_the_ending": 1, "outer_planes_before_relaxing": "AgO, AgSiO at 1.7 Å, O at 2.0 Å, O₂ at 3.0 Å (the cut goes through a plane of Ag₂O, and leaves it partly filled, with AgO)", "on_the_relaxed_bare_face": "each element's outermost atom lies at a depth of 0.0 Å for O, 0.3 Å for Ag and 1.5 Å for Si", "note": "The lattice lengths are the unstrained crystal's, and the bare levels the strained film's.", "hse06_gap_eV": 2.02, "r2scan_rvv10_gap_without_spin_orbit_coupling_eV": 0.99, "spin_orbit_coupling_included": true, "bare_ionisation_energy_eV": 6.94, "bare_electron_affinity_eV": 4.92}, "fit": "1 cell of Ag₂SiO₃(010) on 3 of BP(110), with [100] along [001], in 43.5 Å² and 168 atoms; the film is strained by −0.5% and −3.5% in the plane and +3.0% along its normal", "values": {"valence_offset_eV": -1.01, "conduction_offset_eV": -0.94, "work_of_separation_J_per_m2": 1.6, "shortest_distance_across_A": 1.43, "interface_dipole_eV": -0.16, "alignment": "staggered (type II), with the lower conduction edge in Ag₂SiO₃ and the higher valence edge in BP"}, "standard_errors": {}, "definitions": {"valence_offset_eV": "The film's valence edge less the substrate's.", "conduction_offset_eV": "The film's conduction edge less the substrate's.", "work_of_separation_J_per_m2": "The energy to part the interface into two relaxed slabs, with the film still strained.", "shortest_distance_across_A": "The shortest distance between an atom of the substrate and one of the film.", "interface_dipole_eV": "How far joining raises the film's levels against the substrate's, from where a common vacuum level puts them."}, "search": ["the learned potential PET-MAD, with D3's dispersion, relaxed 32 placings, and has a work of separation of 1.68 J/m² for this one", "BP ends, before relaxing and in one cell of its face, in BP, BP at 1.6 Å", "Ag₂SiO₃ ends, before relaxing and in one cell of its face, in AgO, AgSiO at 1.7 Å, O at 2.0 Å, O₂ at 3.0 Å (the cut goes through a plane of Ag₂O, and leaves it partly filled, with AgO)", "Ag₂SiO₃ is chiral, and the search may have laid it in either hand"], "other_endings": [], "bonding": "shortest distance across 1.43 Å (O–B, the film's atom first); contacts within 1.17 times their covalent radii and 0.7 Å of both atoms' shortest: O–B 2.3 per nm² at 1.43 Å, Ag–P 4.6 per nm² at 2.42–2.51 Å, Ag–B 2.3 per nm² at 2.54 Å", "structure": {"cell_A": [[0.0, 4.527, 0.0], [-9.603, 0.0, 0.0], [0.0, 0.0, 61.44]], "symbols": "B P B P B P B P B P B P B P B P B P B P B P B P B P B P B P B P B P B P B P B P B P B P B P B P B P B P B P B P B P B P B P B P B P B P B P B P B P B P B P B P B P B P Ag O Ag Si O O O O Si Ag Ag O O Ag Ag Si O O O O Si Ag Ag O O Ag Ag Si O O O O Si Ag Ag O O Ag Ag Si O O O O Si Ag Ag O O Ag Ag Si O O O O Si Ag Ag O O Ag Ag Si O O O O Si Ag Ag O O Ag Ag Si O O O O Si Ag O Ag", "substrate_atoms": 84, "positions_from_the_learned_potential_A": [[-4.8, 2.03, 7.08], [-6.4, 1.09, 6.61], [-6.4, 0.0, 8.33], [-4.8, 3.43, 8.35], [-4.8, 2.26, 9.96], [-6.4, 1.13, 9.95], [-6.4, 0.0, 11.56], [-4.8, 3.4, 11.56], [-4.8, 2.26, 13.16], [-6.4, 1.13, 13.16], [-6.4, 0.0, 14.76], [-4.8, 3.4, 14.76], [-4.8, 2.26, 16.36], [-6.4, 1.13, 16.36], [-6.4, 0.0, 17.96], [-4.8, 3.4, 17.96], [-4.8, 2.26, 19.56], [-6.4, 1.13, 19.56], [-6.4, 0.0, 21.16], [-4.8, 3.4, 21.16], [-4.8, 2.26, 22.75], [-6.4, 1.14, 22.76], [-6.4, 0.0, 24.35], [-4.8, 3.4, 24.34], [-4.79, 2.27, 25.91], [-6.39, 1.17, 25.94], [-6.38, 4.48, 27.4], [-4.85, 3.36, 27.51], [-1.6, 2.03, 7.08], [-3.2, 1.09, 6.61], [-3.2, 0.0, 8.33], [-1.6, 3.43, 8.35], [-1.6, 2.26, 9.96], [-3.2, 1.13, 9.95], [-3.2, 0.0, 11.56], [-1.6, 3.4, 11.56], [-1.6, 2.26, 13.16], [-3.2, 1.13, 13.16], [-3.2, 0.0, 14.76], [-1.6, 3.4, 14.76], [-1.6, 2.26, 16.36], [-3.2, 1.13, 16.36], [-3.2, 0.0, 17.96], [-1.6, 3.4, 17.96], [-1.6, 2.26, 19.56], [-3.2, 1.13, 19.56], [-3.2, 0.0, 21.16], [-1.6, 3.4, 21.16], [-1.6, 2.27, 22.76], [-3.2, 1.13, 22.77], [-3.2, 4.52, 24.38], [-1.61, 3.38, 24.36], [-1.62, 2.25, 25.97], [-3.21, 1.11, 25.99], [-3.19, 4.48, 27.65], [-1.58, 3.34, 27.58], [-8.0, 2.03, 7.08], [-9.6, 1.09, 6.61], [-9.6, 0.0, 8.33], [-8.0, 3.43, 8.35], [-8.0, 2.26, 9.96], [-9.6, 1.13, 9.95], [0.0, 0.0, 11.56], [-8.0, 3.4, 11.56], [-8.0, 2.26, 13.16], [0.0, 1.13, 13.16], [0.0, 0.0, 14.76], [-8.0, 3.4, 14.76], [-8.0, 2.26, 16.36], [0.0, 1.13, 16.36], [0.0, 0.0, 17.96], [-8.0, 3.4, 17.96], [-8.0, 2.26, 19.56], [0.0, 1.13, 19.56], [0.0, 0.0, 21.16], [-8.0, 3.4, 21.16], [-8.0, 2.26, 22.77], [-0.0, 1.13, 22.76], [-0.0, 4.53, 24.36], [-8.0, 3.4, 24.37], [-8.0, 2.25, 25.98], [-0.01, 1.16, 25.97], [-0.03, 4.31, 27.27], [-7.98, 3.45, 27.62], [-0.98, 4.46, 54.54], [-2.1, 2.72, 54.83], [-8.65, 3.18, 52.99], [-2.16, 2.14, 53.34], [-0.65, 1.49, 53.04], [-3.3, 1.0, 53.1], [-2.4, 3.25, 52.14], [-5.01, 3.76, 51.99], [-3.54, 4.43, 51.9], [-6.54, 0.62, 51.73], [-0.36, 0.33, 51.25], [-7.88, 2.14, 51.16], [-3.27, 0.52, 50.42], [-4.91, 2.4, 50.17], [-1.91, 2.08, 49.77], [-8.22, 2.76, 49.72], [-0.09, 3.43, 49.63], [-7.08, 3.88, 49.33], [-8.15, 1.62, 48.55], [-5.55, 1.23, 48.25], [-7.0, 0.5, 48.17], [-3.9, 4.34, 48.1], [-0.71, 0.15, 47.82], [-2.46, 2.85, 47.6], [-7.28, 4.44, 46.7], [-5.51, 2.61, 46.47], [-8.72, 2.97, 46.19], [-2.21, 2.26, 46.13], [-0.75, 1.56, 46.03], [-3.35, 1.14, 45.75], [-2.28, 3.4, 44.95], [-4.89, 3.79, 44.65], [-3.43, 4.52, 44.56], [-6.53, 0.69, 44.5], [-0.12, 0.34, 44.22], [-7.97, 2.17, 43.99], [-3.16, 0.58, 43.1], [-4.93, 2.42, 42.86], [-1.72, 2.05, 42.59], [-8.22, 2.76, 42.52], [-0.07, 3.47, 42.43], [-7.07, 3.88, 42.14], [-8.15, 1.62, 41.34], [-5.55, 1.23, 41.04], [-7.0, 0.5, 40.96], [-3.9, 4.34, 40.9], [-0.71, 0.15, 40.61], [-2.46, 2.85, 40.39], [-7.28, 4.44, 39.5], [-5.51, 2.61, 39.26], [-8.72, 2.97, 38.98], [-2.21, 2.26, 38.92], [-0.75, 1.56, 38.83], [-3.35, 1.14, 38.54], [-2.28, 3.4, 37.74], [-4.89, 3.79, 37.45], [-3.43, 4.52, 37.36], [-6.53, 0.69, 37.29], [-0.12, 0.34, 37.01], [-7.97, 2.17, 36.79], [-3.16, 0.58, 35.9], [-4.93, 2.42, 35.66], [-1.72, 2.05, 35.38], [-8.22, 2.76, 35.32], [-0.07, 3.47, 35.22], [-7.06, 3.85, 34.87], [-8.17, 1.59, 34.16], [-5.57, 1.2, 33.79], [-7.03, 0.49, 33.7], [-3.89, 4.32, 33.7], [-0.74, 0.18, 33.41], [-2.38, 2.9, 33.22], [-7.37, 4.48, 32.23], [-5.42, 2.56, 32.05], [-8.73, 2.9, 31.91], [-2.1, 2.3, 31.75], [-0.68, 1.55, 31.62], [-3.29, 1.2, 31.45], [-2.27, 3.45, 30.6], [-4.93, 3.97, 30.47], [-3.43, 0.01, 30.34], [-7.27, 4.01, 29.89], [-3.2, 0.7, 28.88], [-5.66, 1.59, 29.06]], "relaxed_positions_A": [[-4.8, 2.03, 7.08], [-6.4, 1.09, 6.61], [-6.4, 0.0, 8.33], [-4.8, 3.43, 8.35], [-4.8, 2.26, 9.96], [-6.4, 1.13, 9.95], [-6.4, 0.0, 11.56], [-4.8, 3.4, 11.56], [-4.8, 2.26, 13.16], [-6.4, 1.13, 13.16], [-6.4, 0.0, 14.76], [-4.8, 3.4, 14.76], [-4.8, 2.26, 16.36], [-6.4, 1.13, 16.36], [-6.4, 0.0, 17.96], [-4.8, 3.4, 17.96], [-4.8, 2.26, 19.56], [-6.4, 1.13, 19.56], [-6.4, 0.0, 21.16], [-4.8, 3.4, 21.16], [-4.79, 2.26, 22.75], [-6.4, 1.14, 22.75], [-6.4, -0.01, 24.34], [-4.78, 3.4, 24.34], [-4.77, 2.25, 25.91], [-6.37, 1.17, 25.91], [-6.36, 4.42, 27.31], [-4.83, 3.3, 27.55], [-1.6, 2.03, 7.08], [-3.2, 1.09, 6.61], [-3.2, 0.0, 8.33], [-1.6, 3.43, 8.35], [-1.6, 2.26, 9.96], [-3.2, 1.13, 9.95], [-3.2, 0.0, 11.56], [-1.6, 3.4, 11.56], [-1.6, 2.26, 13.16], [-3.2, 1.13, 13.16], [-3.2, 0.0, 14.76], [-1.6, 3.4, 14.76], [-1.6, 2.26, 16.36], [-3.2, 1.13, 16.36], [-3.2, 0.0, 17.96], [-1.6, 3.4, 17.96], [-1.6, 2.26, 19.56], [-3.2, 1.13, 19.56], [-3.2, 0.0, 21.16], [-1.6, 3.4, 21.16], [-1.6, 2.27, 22.77], [-3.19, 1.13, 22.77], [-3.19, 4.53, 24.38], [-1.6, 3.39, 24.38], [-1.6, 2.25, 25.99], [-3.19, 1.09, 26.02], [-3.15, 4.46, 27.69], [-1.55, 3.28, 27.69], [-8.0, 2.03, 7.08], [-9.6, 1.09, 6.61], [-9.6, 0.0, 8.33], [-8.0, 3.43, 8.35], [-8.0, 2.26, 9.96], [-9.6, 1.13, 9.95], [0.0, 0.0, 11.56], [-8.0, 3.4, 11.56], [-8.0, 2.26, 13.16], [0.0, 1.13, 13.16], [0.0, 0.0, 14.76], [-8.0, 3.4, 14.76], [-8.0, 2.26, 16.36], [0.0, 1.13, 16.36], [0.0, 0.0, 17.96], [-8.0, 3.4, 17.96], [-8.0, 2.26, 19.56], [0.0, 1.13, 19.56], [0.0, 0.0, 21.16], [-8.0, 3.4, 21.16], [-8.0, 2.26, 22.77], [0.0, 1.13, 22.77], [0.0, 4.52, 24.37], [-8.0, 3.4, 24.38], [-7.98, 2.25, 25.99], [-0.0, 1.17, 25.98], [-0.04, 4.3, 27.25], [-7.97, 3.47, 27.66], [-1.01, 4.43, 54.59], [-2.14, 2.69, 54.87], [-8.69, 3.15, 53.03], [-2.19, 2.11, 53.39], [-0.68, 1.46, 53.08], [-3.34, 0.97, 53.14], [-2.43, 3.22, 52.19], [-5.05, 3.73, 52.04], [-3.58, 4.4, 51.95], [-6.58, 0.59, 51.77], [-0.4, 0.3, 51.29], [-7.92, 2.11, 51.21], [-3.31, 0.49, 50.47], [-4.95, 2.37, 50.21], [-1.95, 2.05, 49.81], [-8.26, 2.73, 49.76], [-0.13, 3.4, 49.68], [-7.12, 3.85, 49.37], [-8.19, 1.59, 48.59], [-5.59, 1.2, 48.29], [-7.04, 0.47, 48.21], [-3.94, 4.31, 48.15], [-0.75, 0.12, 47.86], [-2.5, 2.82, 47.64], [-7.32, 4.41, 46.75], [-5.54, 2.58, 46.51], [-8.75, 2.94, 46.23], [-2.24, 2.23, 46.17], [-0.79, 1.53, 46.07], [-3.39, 1.11, 45.79], [-2.32, 3.37, 44.99], [-4.92, 3.76, 44.7], [-3.47, 4.49, 44.61], [-6.57, 0.65, 44.54], [-0.16, 0.31, 44.26], [-8.0, 2.14, 44.03], [-3.19, 0.55, 43.14], [-4.96, 2.39, 42.91], [-1.76, 2.02, 42.63], [-8.26, 2.73, 42.57], [-0.11, 3.44, 42.47], [-7.11, 3.85, 42.18], [-8.19, 1.59, 41.39], [-5.59, 1.2, 41.09], [-7.04, 0.47, 41.0], [-3.94, 4.31, 40.94], [-0.75, 0.12, 40.66], [-2.5, 2.82, 40.43], [-7.32, 4.41, 39.54], [-5.54, 2.58, 39.3], [-8.75, 2.94, 39.03], [-2.24, 2.23, 38.96], [-0.79, 1.53, 38.87], [-3.39, 1.11, 38.58], [-2.32, 3.37, 37.79], [-4.92, 3.76, 37.49], [-3.47, 4.49, 37.4], [-6.57, 0.65, 37.34], [-0.16, 0.31, 37.06], [-8.0, 2.14, 36.83], [-3.19, 0.55, 35.94], [-4.96, 2.39, 35.7], [-1.76, 2.02, 35.42], [-8.26, 2.73, 35.36], [-0.11, 3.44, 35.26], [-7.1, 3.82, 34.91], [-8.2, 1.55, 34.21], [-5.62, 1.2, 33.81], [-7.06, 0.46, 33.75], [-3.96, 4.31, 33.75], [-0.8, 0.16, 33.48], [-2.46, 2.88, 33.31], [-7.4, 4.43, 32.28], [-5.51, 2.58, 32.05], [-8.8, 2.87, 32.02], [-2.18, 2.3, 31.84], [-0.76, 1.54, 31.72], [-3.38, 1.22, 31.5], [-2.36, 3.46, 30.71], [-5.02, 4.05, 30.45], [-3.48, 0.04, 30.38], [-7.34, 3.83, 29.97], [-3.18, 0.68, 28.91], [-5.67, 1.54, 29.13]], "largest_force_eV_per_A": 0.031}, "notes_on_the_results": {"warnings": ["Ag₂SiO₃'s bare levels, and so the dipole, are those of its partly filled plane, and may be far from a real surface's. So may the line-up, where the crystals hardly bond.", "The joined cell has rearranged, moving an atom of Ag in Ag₂SiO₃ by 1.6 Å, and another search could end elsewhere."]}, "run_times": ["structure search with the learned potential PET-MAD and D3 (168 atoms): 448 s on 16 vCPUs (Intel Xeon).", "r²SCAN+rVV10 potentials and edges of a bulk crystal in our DFT code, 2 runs (2 to 24 atoms): 6 to 16 s each on 16 vCPUs (AMD EPYC, Intel Xeon).", "HSE06 band edges of a bulk crystal in our DFT code (2 atoms): 7 s on 16 vCPUs (Intel Xeon).", "HSE06 band edges of a bulk crystal in our DFT code (24 atoms): 9 s on 60 vCPUs (AMD EPYC).", "r²SCAN+rVV10 relaxation of a slab in our DFT code, 3 runs (84 to 168 atoms): 75 to 1,315 s each on 16 vCPUs (Intel Xeon).", "r²SCAN+rVV10 single point of a slab in our DFT code, 3 runs (84 to 168 atoms): 43 to 450 s each on 16 vCPUs (Intel Xeon)."]}